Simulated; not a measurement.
{"formula": "Sr3As2", "space_group": "Pnma", "property": "infrared spectrum", "method": {"name": "r²SCAN+rVV10, from the harmonic vibrations at Γ and the Born charges, with the response to a field in r²SCAN", "program": "dft", "known_error": "In our tests of r²SCAN on 200 measured infrared and Raman lines of 41 crystals, half of the frequencies were within 1.6% and nine in ten within 7%, soft ones worst, but no intensity was compared with a measurement."}, "notes": ["By symmetry, the optical modes are 10Ag + 5B1g + 10B2g + 5B3g, seen in Raman spectra alone; 9B1u + 4B2u + 9B3u, seen in infrared spectra alone; and 5Au, seen in neither.", "Only a few kinds of bond are examined in naming a mode's motion, so it may also stretch others.", "The lines are at their harmonic, transverse frequencies. Stability away from Γ wasn't calculated. Intensities are areas, averaged over directions and for a mole of the formula as it's written. A relative one has the largest as 100, and is null where symmetry forbids the line. Brackets give the direction of the field that is absorbed. Only the main shares of the kinetic energy are given.", "The remaining notes are on the crystal's structure and ground state.", "The gap in r²SCAN+rVV10 is typically 20 to 30% too narrow, by our tests."], "caution": "Some of these results are doubtful; see the notes after them.", "values": {"infrared_active_lines": 22, "strongest_line_cm-1": 131, "its_intensity_km_per_mol": 264, "total_intensity_km_per_mol": 1275, "highest_polar_longitudinal_frequency_cm-1": 202, "lines": [{"frequency_cm-1": 42, "symmetry": "Au", "relative_intensity": null, "raman_active": false, "kinetic_energy": "Sr 69%, As 31%"}, {"frequency_cm-1": 43, "symmetry": "B1u (∥ c)", "relative_intensity": 4, "raman_active": false, "kinetic_energy": "Sr 70%, As 30%"}, {"frequency_cm-1": 46, "symmetry": "B1g", "relative_intensity": null, "raman_active": true, "kinetic_energy": "Sr 65%, As 35%"}, {"frequency_cm-1": 48, "symmetry": "Ag", "relative_intensity": null, "raman_active": true, "kinetic_energy": "Sr 60%, As 40%"}, {"frequency_cm-1": 65, "symmetry": "B3u (∥ a)", "relative_intensity": 4, "raman_active": false, "kinetic_energy": "Sr 68%, As 32%"}, {"frequency_cm-1": 67, "symmetry": "B2u (∥ b)", "relative_intensity": 0, "raman_active": false, "kinetic_energy": "Sr 76%, As 24%"}, {"frequency_cm-1": 69, "symmetry": "B3g", "relative_intensity": null, "raman_active": true, "kinetic_energy": "Sr 72%, As 28%"}, {"frequency_cm-1": 69, "symmetry": "B2g", "relative_intensity": null, "raman_active": true, "kinetic_energy": "Sr 67%, As 33%"}, {"frequency_cm-1": 73, "symmetry": "B1u (∥ c)", "relative_intensity": 10, "raman_active": false, "kinetic_energy": "Sr 90%"}, {"frequency_cm-1": 75, "symmetry": "Au", "relative_intensity": null, "raman_active": false, "kinetic_energy": "Sr 80%, As 20%"}, {"frequency_cm-1": 75, "symmetry": "Ag", "relative_intensity": null, "raman_active": true, "kinetic_energy": "Sr 51%, As 49%"}, {"frequency_cm-1": 77, "symmetry": "B2g", "relative_intensity": null, "raman_active": true, "kinetic_energy": "Sr 90%"}, {"frequency_cm-1": 79, "symmetry": "B3u (∥ a)", "relative_intensity": 1, "raman_active": false, "kinetic_energy": "Sr 73%, As 27%"}, {"frequency_cm-1": 83, "symmetry": "Ag", "relative_intensity": null, "raman_active": true, "kinetic_energy": "Sr 87%"}, {"frequency_cm-1": 84, "symmetry": "B1g", "relative_intensity": null, "raman_active": true, "kinetic_energy": "Sr 57%, As 43%"}, {"frequency_cm-1": 88, "symmetry": "B3g", "relative_intensity": null, "raman_active": true, "kinetic_energy": "Sr 68%, As 32%"}, {"frequency_cm-1": 91, "symmetry": "B3u (∥ a)", "relative_intensity": 6, "raman_active": false, "kinetic_energy": "Sr 84%, As 16%"}, {"frequency_cm-1": 93, "symmetry": "B3u (∥ a)", "relative_intensity": 3, "raman_active": false, "kinetic_energy": "Sr 70%, As 30%"}, {"frequency_cm-1": 97, "symmetry": "B2g", "relative_intensity": null, "raman_active": true, "kinetic_energy": "Sr 73%, As 27%"}, {"frequency_cm-1": 99, "symmetry": "Ag", "relative_intensity": null, "raman_active": true, "kinetic_energy": "Sr 72%, As 28%"}, {"frequency_cm-1": 104, "symmetry": "B2u (∥ b)", "relative_intensity": 0, "raman_active": false, "kinetic_energy": "Sr 77%, As 23%"}, {"frequency_cm-1": 105, "symmetry": "B1u (∥ c)", "relative_intensity": 27, "raman_active": false, "kinetic_energy": "Sr 66%, As 34%", "motion": "stretches Sr–As"}, {"frequency_cm-1": 105, "symmetry": "B3g", "relative_intensity": null, "raman_active": true, "kinetic_energy": "Sr 87%"}, {"frequency_cm-1": 105, "symmetry": "Au", "relative_intensity": null, "raman_active": false, "kinetic_energy": "Sr 86%"}, {"frequency_cm-1": 106, "symmetry": "B1g", "relative_intensity": null, "raman_active": true, "kinetic_energy": "Sr 93%"}, {"frequency_cm-1": 111, "symmetry": "B2g", "relative_intensity": null, "raman_active": true, "kinetic_energy": "As 69%, Sr 31%"}, {"frequency_cm-1": 114, "symmetry": "Ag", "relative_intensity": null, "raman_active": true, "kinetic_energy": "Sr 51%, As 49%"}, {"frequency_cm-1": 116, "symmetry": "B2g", "relative_intensity": null, "raman_active": true, "kinetic_energy": "Sr 85%"}, {"frequency_cm-1": 119, "symmetry": "B3u (∥ a)", "relative_intensity": 25, "raman_active": false, "kinetic_energy": "As 71%, Sr 29%", "motion": "stretches Sr–As"}, {"frequency_cm-1": 120, "symmetry": "B1u (∥ c)", "relative_intensity": 35, "raman_active": false, "kinetic_energy": "As 78%, Sr 22%", "motion": "stretches Sr–As"}, {"frequency_cm-1": 120, "symmetry": "Au", "relative_intensity": null, "raman_active": false, "kinetic_energy": "As 74%, Sr 26%", "motion": "stretches Sr–As"}, {"frequency_cm-1": 121, "symmetry": "B3g", "relative_intensity": null, "raman_active": true, "kinetic_energy": "As 70%, Sr 30%", "motion": "stretches Sr–As"}, {"frequency_cm-1": 123, "symmetry": "Ag", "relative_intensity": null, "raman_active": true, "kinetic_energy": "Sr 82%, As 18%"}, {"frequency_cm-1": 128, "symmetry": "B3u (∥ a)", "relative_intensity": 88, "raman_active": false, "kinetic_energy": "As 57%, Sr 43%", "motion": "stretches Sr–As"}, {"frequency_cm-1": 130, "symmetry": "Ag", "relative_intensity": null, "raman_active": true, "kinetic_energy": "Sr 50%, As 50%", "motion": "stretches Sr–As"}, {"frequency_cm-1": 131, "symmetry": "B2u (∥ b)", "relative_intensity": 100, "raman_active": false, "kinetic_energy": "As 56%, Sr 44%", "motion": "stretches Sr–As"}, {"frequency_cm-1": 132, "symmetry": "B1g", "relative_intensity": null, "raman_active": true, "kinetic_energy": "As 60%, Sr 40%", "motion": "stretches Sr–As"}, {"frequency_cm-1": 134, "symmetry": "B2g", "relative_intensity": null, "raman_active": true, "kinetic_energy": "Sr 53%, As 47%", "motion": "stretches Sr–As"}, {"frequency_cm-1": 134, "symmetry": "B1u (∥ c)", "relative_intensity": 15, "raman_active": false, "kinetic_energy": "As 68%, Sr 32%", "motion": "stretches Sr–As"}, {"frequency_cm-1": 137, "symmetry": "B3u (∥ a)", "relative_intensity": 10, "raman_active": false, "kinetic_energy": "As 54%, Sr 46%", "motion": "stretches Sr–As"}, {"frequency_cm-1": 140, "symmetry": "B1u (∥ c)", "relative_intensity": 38, "raman_active": false, "kinetic_energy": "Sr 52%, As 48%", "motion": "stretches Sr–As"}, {"frequency_cm-1": 145, "symmetry": "Ag", "relative_intensity": null, "raman_active": true, "kinetic_energy": "As 70%, Sr 30%", "motion": "stretches Sr–As"}, {"frequency_cm-1": 146, "symmetry": "B1u (∥ c)", "relative_intensity": 8, "raman_active": false, "kinetic_energy": "Sr 85%"}, {"frequency_cm-1": 147, "symmetry": "B2g", "relative_intensity": null, "raman_active": true, "kinetic_energy": "As 68%, Sr 32%", "motion": "stretches Sr–As"}, {"frequency_cm-1": 151, "symmetry": "Ag", "relative_intensity": null, "raman_active": true, "kinetic_energy": "Sr 70%, As 30%", "motion": "stretches Sr–As"}, {"frequency_cm-1": 156, "symmetry": "B2g", "relative_intensity": null, "raman_active": true, "kinetic_energy": "Sr 59%, As 41%"}, {"frequency_cm-1": 157, "symmetry": "B1u (∥ c)", "relative_intensity": 16, "raman_active": false, "kinetic_energy": "Sr 61%, As 39%"}, {"frequency_cm-1": 160, "symmetry": "B3u (∥ a)", "relative_intensity": 10, "raman_active": false, "kinetic_energy": "Sr 86%"}, {"frequency_cm-1": 161, "symmetry": "B2g", "relative_intensity": null, "raman_active": true, "kinetic_energy": "Sr 64%, As 36%", "motion": "stretches Sr–As"}, {"frequency_cm-1": 162, "symmetry": "Au", "relative_intensity": null, "raman_active": false, "kinetic_energy": "As 61%, Sr 39%", "motion": "stretches Sr–As"}, {"frequency_cm-1": 162, "symmetry": "B2u (∥ b)", "relative_intensity": 70, "raman_active": false, "kinetic_energy": "As 61%, Sr 39%", "motion": "stretches Sr–As"}, {"frequency_cm-1": 162, "symmetry": "B3g", "relative_intensity": null, "raman_active": true, "kinetic_energy": "As 57%, Sr 43%", "motion": "stretches Sr–As"}, {"frequency_cm-1": 162, "symmetry": "B1g", "relative_intensity": null, "raman_active": true, "kinetic_energy": "As 56%, Sr 44%", "motion": "stretches Sr–As"}, {"frequency_cm-1": 172, "symmetry": "Ag", "relative_intensity": null, "raman_active": true, "kinetic_energy": "As 53%, Sr 47%", "motion": "stretches Sr–As"}, {"frequency_cm-1": 173, "symmetry": "B1u (∥ c)", "relative_intensity": 9, "raman_active": false, "kinetic_energy": "Sr 58%, As 42%", "motion": "stretches Sr–As"}, {"frequency_cm-1": 179, "symmetry": "B2g", "relative_intensity": null, "raman_active": true, "kinetic_energy": "As 55%, Sr 45%", "motion": "stretches Sr–As"}, {"frequency_cm-1": 192, "symmetry": "B3u (∥ a)", "relative_intensity": 5, "raman_active": false, "kinetic_energy": "As 62%, Sr 38%", "motion": "stretches Sr–As"}]}, "structure": {"cell": {"a": 8.126, "b": 4.536, "c": 17.212}, "sites": [["Sr", "4c", 0.0178, 0.25, 0.106], ["Sr", "4c", 0.1425, 0.25, 0.7172], ["Sr", "4c", 0.369, 0.25, 0.9363], ["As", "4c", 0.1537, 0.25, 0.3007], ["As", "4c", 0.2681, 0.25, 0.5448]], "relaxed_in": "r²SCAN+rVV10", "starting_structure": "a guess, made by putting other elements into another crystal's structure, and relaxing or resizing it with learned potentials"}, "ground_state": {"method": "r²SCAN+rVV10", "program": "dft", "energy_above_hull_meV_per_atom": 0, "magnetic_order": "none"}, "notes_on_the_results": {"notes": ["The second strongest line, at 128 cm⁻¹, is 88% as strong as the strongest, so a small error could make them change places.", "The Born charges, as means over directions and each element's atoms, are 2.13 for Sr and −3.20 for As. A line's dipole needn't follow from the mean Born charges, since their principal values run from 1.59 to 2.50 for Sr."]}, "run_times": {"this_property": ["r²SCAN+rVV10 finite-difference Γ-point phonons with their ground state (20 atoms, 48 k-points): 6.4 min on 16 vCPUs (Intel Xeon).", "r²SCAN DFPT permittivity and Born charges with their ground state (20 atoms, 48 k-points, 135-point k-mesh for the density and further k-points of its own for the field's response): 2.5 min on 16 vCPUs (AMD EPYC).", "Together these used 2.4 vCPU-hours."]}}